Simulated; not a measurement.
{"formula": "CaAu2S2", "space_group": "I4_1/amd", "property": "effective masses", "method": {"name": "r²SCAN without spin–orbit coupling or phonons, as the bare bands' conductivity masses, averaged over each edge's carriers at 300 K", "program": "The DFT code and BoltzTraP2 26.3.1", "known_error": "In our tests against HSE06 with spin–orbit coupling, r²SCAN's mean masses were 8% off for the electrons of 12 semiconductors and 13% off for the holes of nine, which were mostly too light."}, "notes": ["A carrier's mass is the harmonic mean over directions.", "The distance to the next band is the least at one k-point, among the states within 0.1 eV of the edge.", "Spin–orbit coupling on its heavy atoms can change the masses markedly.", "Spin–orbit coupling splits a degenerate valence top, and can make the holes' density-of-states mass lighter.", "Coordinates of k are in the reciprocal axes of the conventional cell.", "The remaining notes are on the crystal's structure and ground state.", "The gap in r²SCAN is typically 20 to 30% too narrow, by our tests.", "With spin–orbit coupling a gap in r²SCAN is usually too narrow, so it needn't be nearer the real one than the gap without."], "values": {"electron_mass_mₑ": 0.49, "electron_masses_by_direction_mₑ": {"in the ab plane": 0.69, "along c": 0.31}, "electron_density_of_states_mass_mₑ": 1.1, "effective_density_of_conduction_states_at_300_K_per_cm3": 3e+19, "conduction_bottom_at": "zone-boundary point k = (0, 0, 1)", "distance_to_the_next_conduction_band_eV": 0.0, "hole_mass_mₑ": 0.63, "hole_masses_by_direction_mₑ": {"in the ab plane": 0.48, "along c": 1.9}, "hole_density_of_states_mass_mₑ": 1.2, "effective_density_of_valence_states_at_300_K_per_cm3": 3.3e+19, "valence_top_at": "Γ", "distance_to_the_next_valence_band_eV": 0.0}, "structure": {"origin_choice": 2, "cell": {"a": 6.012, "c": 12.358}, "sites": [["Ca", "4a", 0, 0.75, 0.125], ["Au", "8d", 0, 0, 0.5], ["S", "8e", 0, 0.25, 0.1069]], "relaxed_in": "r²SCAN", "starting_structure": "a guess, made by putting other elements into another crystal's structure, and relaxing or resizing it with learned potentials"}, "ground_state": {"method": "r²SCAN", "program": "dft", "energy_above_hull_meV_per_atom": 82, "magnetic_order": "none"}, "notes_on_the_results": {"notes": ["The conduction band comes within 0.02 eV of its bottom at Γ too.", "Two bands meet at the conduction bottom, to within 5 meV.", "Two bands meet at the valence top, to within 5 meV."]}, "run_times": {"this_property": ["r²SCAN single point with band energies (10 atoms, 75 k-points, bands at 30 k-points): 15 s on 4 vCPUs (AMD EPYC).", "r²SCAN single point with band energies, 5 runs (10 atoms, 75 k-points): from 8 s (bands at 113 k-points) to 13 s (bands at 180 k-points) on 16 vCPUs (AMD EPYC), summing to 49 s.", "BoltzTraP2, band interpolation and Boltzmann transport (10 atoms, 4 bands, 521 irreducible k-points): 16 s on 4 vCPUs (AMD EPYC).", "Together these used 15 vCPU-minutes."]}}